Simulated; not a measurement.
{"material": "P6₃/mmc Ru(10-11) on P2₁/m HfSe₃(001)", "family": "metals on semiconductors and insulators", "design": {"substrate": "HfSe3", "film": "Ru", "fit": 1}, "method": "One abrupt interface between two stoichiometric slabs in vacuum, at 0 K, with the film strained to the substrate. Indices are on the axes of each space group's standard setting. Each crystal was relaxed beforehand in r²SCAN+rVV10 in VASP. The learned potential PET-MAD ranked its faces and endings, and with D3 chose the arrangement, and but for magnetic metals and some other magnets set the film's thinning and inner displacements and each slab's far face, which DFT holds as they are. r²SCAN+rVV10 in our DFT code (PAW, 480 eV, dipole correction) relaxed up to 6 Å on each side of the interface, and the same atoms of each slab alone, for up to three pairs of endings. The values are those of the pair with the highest work of separation less the cost of its two cuts, which is the potential's less what the bare slabs gain in DFT. Band edges are those of the unstrained bulk crystals in HSE06, plus any spin–orbit shift from r²SCAN in VASP, lined up by the atoms' potentials in each slab's middle, and followed to the interface along any field there.", "check_against_measurements": {"summary": "The barriers were compared with published measurements on 249 pairs, whatever face was measured and with a pair's two barriers related by its measured gap, and were 0.45 eV off for electrons and 0.53 for holes (root mean square), with the largest misses on wide gaps. Their differences between two substrates under one metal beat predicting none, though for electrons only narrowly without the gaps of over 5 eV, but those between two metals on one substrate didn't: they were 0.44 eV off against 0.38, though 70% of those measured at 0.2 eV or more had the right sign. The works were compared with those of 62 pairs, mostly from liquid drops on ceramics or glass and then raised by 28% (the median by which the solid metals' calculated surface energies exceed their liquids' measured surface tensions), and were 0.76 J/m² too high on average, most of all on nitrides, SiC and diamond, and their differences were worse than predicting none (1.04 against 0.54 J/m²). The dipole is unchecked. Where two metals' barriers were calculated to differ by 0.65 eV or more, the measured difference was typically a third of that, so a ranking of metals is the calculation's, and may not hold in real contacts. The 25 electron barriers that were calculated at 0.6 eV or less, with 1.5 eV or more for holes, were 0.5 eV too low on average. About a fifth of the library was added after this comparison: most of its magnets, ordered alloys and semimetals, every crystal of over 24 atoms, and those with Pr, Nd or a noble gas. Eleven electron barriers with those metals, seven of them Cr's, were then 0.77 eV off, or 0.43 without Cr on BN, which was 2.2 eV too low. Three more were stopped unfinished.", "properties": {"electron barrier": {"bar": "missed, with an error in a change of substrate of 0.63 eV, against a bar of 0.40 and 1.31 for predicting no change", "least_change_taken_as_resolved": "0.65 eV"}, "hole barrier": {"bar": "missed, with an error in a change of substrate of 0.80 eV, against a bar of 0.40 and 1.71 for predicting no change", "least_change_taken_as_resolved": "0.8 eV"}}, "failed": {"a barrier's change between two metals on one substrate": "an error of 0.44 eV, against a bar of 0.40 and 0.38 for predicting no change", "work of separation": "an error in a change of 1.04 J/m², against a bar of 0.45 and 0.54 for predicting no change"}}, "known_limit": "Against measurements of liquid metals on crystals with a gap, this method's works of separation did worse than predicting no change. They are those of ideal, clean faces, and can be many times the measured ones, above all on diamond, SiC and nitrides.", "warnings": ["Nothing tests how far the two crystals would react in time, or whether this interface could be grown. Other faces, endings or oxygen contents can give very different values."], "caution": "Some of these results are doubtful; see the notes after them.", "substrate": {"formula": "HfSe3", "space_group": "P2_1/m", "lattice_lengths_A": [5.377, 3.723, 9.495], "face": "(001)", "cells_in_the_ending": 1, "outer_planes_before_relaxing": "Se₂, Hf at 1.6 Å, Se at 2.6 Å", "on_the_relaxed_bare_face": "each element's outermost atom lies at a depth of 0.0 Å for Se and 1.6 Å for Hf", "hse06_gap_eV": 0.83, "r2scan_rvv10_gap_without_spin_orbit_coupling_eV": 0.45, "spin_orbit_coupling_included": true, "bare_ionisation_energy_eV": 5.62, "bare_electron_affinity_eV": 4.8}, "film": {"formula": "Ru", "space_group": "P6_3/mmc", "lattice_lengths_A": [2.699, 2.699, 4.267], "face": "(10-11)", "cells_in_the_ending": 1, "outer_planes_before_relaxing": "Ru, Ru at 0.3 Å, Ru at 2.1 Å, Ru at 2.4 Å", "note": "The lattice lengths are the unstrained crystal's, and the bare levels the strained film's.", "bare_work_function_eV": 5.02}, "fit": "6 cells of Ru(10-11) on 4 of HfSe₃(001), with [1-10-1] along [1-10], in 80.1 Å² and 168 atoms; the film is strained by +3.9% and −2.2% in the plane and −0.2% along its normal", "values": {"electron_barrier_eV": 0.15, "hole_barrier_eV": 0.68, "work_of_separation_J_per_m2": 1.89, "shortest_distance_across_A": 2.43, "interface_dipole_eV": 0.07}, "standard_errors": {"electron_barrier_eV": 0.2, "hole_barrier_eV": 0.2, "interface_dipole_eV": 0.2}, "definitions": {"electron_barrier_eV": "The substrate's conduction edge less the Fermi level.", "hole_barrier_eV": "The Fermi level less the substrate's valence edge.", "work_of_separation_J_per_m2": "The energy to part the interface into two relaxed slabs, with the film still strained.", "shortest_distance_across_A": "The shortest distance between an atom of the substrate and one of the film.", "interface_dipole_eV": "How far joining raises the film's levels against the substrate's, from where a common vacuum level puts them.", "standard_errors": "Rough allowances for tied endings, a field in a slab, charge in r²SCAN's bands or a semimetal's gap on the k-mesh. They aren't statistical, and leave out the method's own error."}, "search": ["the learned potential PET-MAD, with D3's dispersion, relaxed 32 placings, and has a work of separation of 2.19 J/m² for this one", "HfSe₃ ends, before relaxing and in one cell of its face, in Se₂, Hf at 1.6 Å, Se at 2.6 Å", "Ru ends, before relaxing and in one cell of its face, in Ru, Ru at 0.3 Å, Ru at 2.1 Å, Ru at 2.4 Å"], "other_endings": [], "bonding": "shortest distance across 2.43 Å (Ru–Se, the film's atom first); contacts within 1.17 times their covalent radii and 0.7 Å of both atoms' shortest: Ru–Se 15.0 per nm² at 2.43–2.75 Å", "structure": {"cell_A": [[3.723, 5.377, 0.0], [-11.169, 5.377, 0.0], [0.0, 0.0, 51.2]], "symbols": "Se Se Hf Se Se Hf Se Se Se Se Hf Se Se Hf Se Se Se Se Hf Se Se Hf Se Se Se Se Hf Se Se Hf Se Se Se Se Hf Se Se Hf Se Se Se Se Hf Se Se Hf Se Se Se Se Hf Se Se Hf Se Se Se Se Hf Se Se Hf Se Se Se Se Hf Se Se Hf Se Se Se Se Hf Se Se Hf Se Se Se Se Hf Se Se Hf Se Se Se Se Hf Se Se Hf Se Se Ru Ru Ru Ru Ru Ru Ru Ru Ru Ru Ru Ru Ru Ru Ru Ru Ru Ru Ru Ru Ru Ru Ru Ru Ru Ru Ru Ru Ru Ru Ru Ru Ru Ru Ru Ru Ru Ru Ru Ru Ru Ru Ru Ru Ru Ru Ru Ru Ru Ru Ru Ru Ru Ru Ru Ru Ru Ru Ru Ru Ru Ru Ru Ru Ru Ru Ru Ru Ru Ru Ru Ru", "substrate_atoms": 96, "positions_from_the_learned_potential_A": [[-10.24, 5.16, 6.85], [-6.52, 7.52, 6.87], [-4.66, 6.34, 8.47], [-4.65, 9.03, 9.46], [-6.52, 6.33, 10.44], [-6.52, 9.02, 11.43], [-4.65, 7.83, 13.03], [-8.38, 4.82, 13.06], [-6.52, 6.39, 16.27], [-6.52, 8.75, 16.3], [-4.65, 7.56, 17.9], [-8.38, 4.88, 18.88], [-6.52, 7.56, 19.87], [-6.52, 10.25, 20.84], [-4.65, 9.06, 22.44], [-4.65, 6.05, 22.47], [-6.52, 7.62, 25.68], [-6.52, 9.99, 25.72], [-4.65, 8.79, 27.31], [-4.66, 6.11, 28.43], [-6.51, 8.78, 29.28], [-6.55, 6.14, 30.41], [-8.42, 4.74, 31.91], [-4.71, 7.5, 31.87], [-6.51, 5.16, 6.85], [-2.8, 7.52, 6.87], [-0.93, 6.34, 8.47], [-4.65, 3.65, 9.46], [-2.79, 6.33, 10.44], [-6.52, 3.65, 11.43], [-4.65, 2.45, 13.03], [-4.65, 4.82, 13.06], [-2.79, 6.39, 16.27], [-6.52, 3.38, 16.3], [-0.93, 7.56, 17.9], [-4.65, 4.88, 18.88], [-2.79, 7.56, 19.87], [-6.52, 4.88, 20.84], [-4.65, 3.68, 22.44], [-0.93, 6.05, 22.47], [-2.79, 7.62, 25.68], [-6.52, 4.61, 25.72], [-4.65, 3.42, 27.31], [-0.99, 6.12, 28.34], [-6.51, 3.43, 29.34], [-2.78, 6.17, 30.4], [-4.69, 4.77, 31.94], [-0.75, 7.49, 31.96], [0.93, 5.16, 6.85], [0.92, 2.14, 6.87], [-8.38, 6.34, 8.47], [-8.38, 9.03, 9.46], [-10.24, 6.33, 10.44], [0.93, 3.65, 11.43], [-8.38, 7.83, 13.03], [2.79, 4.82, 13.06], [-10.24, 6.39, 16.27], [0.93, 3.38, 16.3], [-8.38, 7.56, 17.9], [2.79, 4.88, 18.88], [0.93, 2.18, 19.87], [0.93, 4.88, 20.84], [-8.38, 9.06, 22.44], [-8.38, 6.05, 22.47], [0.93, 2.24, 25.68], [0.93, 4.61, 25.72], [-8.38, 8.79, 27.31], [-8.31, 6.1, 28.33], [0.95, 3.4, 29.23], [-10.21, 6.07, 30.18], [2.82, 4.77, 31.68], [-8.57, 7.53, 31.93], [-2.79, 5.16, 6.85], [-2.8, 2.14, 6.87], [-0.93, 0.96, 8.47], [-0.93, 3.65, 9.46], [0.93, 6.33, 10.44], [-2.79, 3.65, 11.43], [-0.93, 2.45, 13.03], [-0.93, 4.82, 13.06], [0.93, 6.39, 16.27], [-2.79, 3.38, 16.3], [-0.93, 2.18, 17.9], [-0.93, 4.88, 18.88], [-2.79, 2.18, 19.87], [-2.79, 4.88, 20.84], [-0.93, 3.68, 22.44], [-0.93, 0.67, 22.47], [-2.79, 2.24, 25.68], [-2.79, 4.61, 25.72], [-0.93, 3.42, 27.31], [-0.93, 0.72, 28.27], [-2.81, 3.43, 29.27], [0.91, 6.1, 30.22], [-0.88, 4.7, 31.69], [-0.9, 2.02, 31.61], [-8.98, 8.01, 44.35], [-6.54, 7.24, 44.06], [-5.37, 9.06, 42.4], [-7.87, 8.31, 42.09], [-6.14, 7.4, 40.35], [-8.64, 6.67, 40.01], [-7.51, 8.46, 38.33], [-5.06, 7.72, 37.99], [-8.28, 6.81, 36.23], [-6.44, 8.76, 35.92], [-4.63, 7.85, 34.29], [-7.14, 7.16, 33.95], [-3.39, 5.32, 44.35], [-0.96, 4.55, 44.06], [0.22, 6.37, 42.4], [-2.29, 5.63, 42.09], [-0.56, 4.71, 40.35], [-3.06, 3.98, 40.01], [-1.93, 5.76, 38.34], [0.53, 5.03, 38.0], [-2.73, 4.09, 36.3], [-0.88, 6.07, 35.93], [0.92, 5.21, 34.3], [-1.56, 4.44, 34.01], [-8.36, 5.32, 44.35], [-5.92, 4.55, 44.06], [-4.75, 6.37, 42.4], [-7.25, 5.63, 42.09], [-5.52, 4.71, 40.35], [-8.02, 3.98, 40.01], [-6.89, 5.77, 38.32], [-4.44, 5.02, 38.0], [-7.66, 4.11, 36.23], [-5.83, 6.05, 35.91], [-4.0, 5.18, 34.29], [-6.52, 4.46, 33.86], [-2.77, 2.63, 44.35], [-0.34, 1.86, 44.06], [0.84, 3.68, 42.4], [-1.67, 2.94, 42.09], [0.06, 2.02, 40.35], [-2.44, 1.29, 40.01], [-1.31, 3.07, 38.34], [1.16, 2.35, 37.99], [-2.11, 1.41, 36.29], [-0.25, 3.37, 35.94], [1.55, 2.53, 34.26], [-0.94, 1.78, 34.02], [-4.02, 8.01, 44.35], [-1.58, 7.24, 44.06], [-4.13, 3.68, 42.4], [-2.91, 8.31, 42.09], [-1.18, 7.4, 40.35], [-3.68, 6.67, 40.01], [-6.28, 3.08, 38.32], [-3.82, 2.34, 38.0], [-3.34, 6.78, 36.29], [-5.23, 3.37, 35.89], [-3.38, 2.5, 34.28], [-2.19, 7.09, 33.94], [1.57, 5.32, 44.35], [-7.16, 9.93, 44.06], [-9.71, 6.37, 42.4], [2.68, 5.63, 42.09], [-6.76, 10.09, 40.35], [1.9, 3.98, 40.01], [-0.68, 0.39, 38.34], [-9.39, 5.03, 37.99], [2.24, 4.12, 36.27], [0.38, 0.7, 35.94], [-9.0, 5.18, 34.27], [-7.79, 9.87, 34.03]], "relaxed_positions_A": [[-10.24, 5.16, 6.85], [-6.52, 7.52, 6.87], [-4.66, 6.34, 8.47], [-4.65, 9.03, 9.46], [-6.52, 6.33, 10.44], [-6.52, 9.02, 11.43], [-4.65, 7.83, 13.03], [-8.38, 4.82, 13.06], [-6.52, 6.39, 16.27], [-6.52, 8.75, 16.3], [-4.65, 7.56, 17.9], [-8.38, 4.88, 18.88], [-6.52, 7.56, 19.87], [-6.52, 10.25, 20.84], [-4.65, 9.06, 22.44], [-4.65, 6.05, 22.47], [-6.52, 7.62, 25.68], [-6.52, 9.99, 25.72], [-4.65, 8.79, 27.31], [-4.65, 6.11, 28.41], [-6.51, 8.78, 29.29], [-6.53, 6.14, 30.39], [-8.4, 4.74, 31.9], [-4.69, 7.51, 31.86], [-6.51, 5.16, 6.85], [-2.8, 7.52, 6.87], [-0.93, 6.34, 8.47], [-4.65, 3.65, 9.46], [-2.79, 6.33, 10.44], [-6.52, 3.65, 11.43], [-4.65, 2.45, 13.03], [-4.65, 4.82, 13.06], [-2.79, 6.39, 16.27], [-6.52, 3.38, 16.3], [-0.93, 7.56, 17.9], [-4.65, 4.88, 18.88], [-2.79, 7.56, 19.87], [-6.52, 4.88, 20.84], [-4.65, 3.68, 22.44], [-0.93, 6.05, 22.47], [-2.79, 7.62, 25.68], [-6.52, 4.61, 25.72], [-4.65, 3.42, 27.31], [-0.98, 6.12, 28.33], [-6.5, 3.43, 29.33], [-2.78, 6.16, 30.38], [-4.67, 4.77, 31.92], [-0.76, 7.48, 31.93], [0.93, 5.16, 6.85], [0.92, 2.14, 6.87], [-8.38, 6.34, 8.47], [-8.38, 9.03, 9.46], [-10.24, 6.33, 10.44], [0.93, 3.65, 11.43], [-8.38, 7.83, 13.03], [2.79, 4.82, 13.06], [-10.24, 6.39, 16.27], [0.93, 3.38, 16.3], [-8.38, 7.56, 17.9], [2.79, 4.88, 18.88], [0.93, 2.18, 19.87], [0.93, 4.88, 20.84], [-8.38, 9.06, 22.44], [-8.38, 6.05, 22.47], [0.93, 2.24, 25.68], [0.93, 4.61, 25.72], [-8.38, 8.79, 27.31], [-8.33, 6.1, 28.34], [0.94, 3.4, 29.24], [-10.23, 6.06, 30.21], [2.79, 4.74, 31.7], [-8.52, 7.52, 31.89], [-2.79, 5.16, 6.85], [-2.8, 2.14, 6.87], [-0.93, 0.96, 8.47], [-0.93, 3.65, 9.46], [0.93, 6.33, 10.44], [-2.79, 3.65, 11.43], [-0.93, 2.45, 13.03], [-0.93, 4.82, 13.06], [0.93, 6.39, 16.27], [-2.79, 3.38, 16.3], [-0.93, 2.18, 17.9], [-0.93, 4.88, 18.88], [-2.79, 2.18, 19.87], [-2.79, 4.88, 20.84], [-0.93, 3.68, 22.44], [-0.93, 0.67, 22.47], [-2.79, 2.24, 25.68], [-2.79, 4.61, 25.72], [-0.93, 3.42, 27.31], [-0.93, 0.72, 28.29], [-2.82, 3.43, 29.27], [0.9, 6.09, 30.22], [-0.89, 4.69, 31.71], [-0.92, 2.04, 31.61], [-8.96, 8.03, 44.36], [-6.53, 7.26, 44.07], [-5.35, 9.08, 42.41], [-7.86, 8.34, 42.1], [-6.12, 7.42, 40.36], [-8.63, 6.69, 40.02], [-7.5, 8.47, 38.34], [-5.05, 7.73, 38.01], [-8.28, 6.81, 36.26], [-6.44, 8.75, 35.94], [-4.64, 7.86, 34.31], [-7.17, 7.15, 33.99], [-3.38, 5.34, 44.36], [-0.94, 4.57, 44.07], [0.23, 6.4, 42.41], [-2.27, 5.65, 42.1], [-0.54, 4.74, 40.36], [-3.04, 4.0, 40.02], [-1.93, 5.78, 38.34], [0.54, 5.04, 38.01], [-2.74, 4.09, 36.3], [-0.88, 6.06, 35.94], [0.9, 5.21, 34.31], [-1.57, 4.42, 34.02], [-8.34, 5.34, 44.36], [-5.91, 4.57, 44.07], [-4.73, 6.4, 42.41], [-7.24, 5.65, 42.1], [-5.5, 4.74, 40.36], [-8.01, 4.0, 40.02], [-6.88, 5.79, 38.33], [-4.43, 5.04, 38.01], [-7.66, 4.12, 36.25], [-5.84, 6.05, 35.92], [-4.03, 5.19, 34.31], [-6.54, 4.46, 33.9], [-2.76, 2.65, 44.36], [-0.32, 1.88, 44.07], [0.85, 3.71, 42.41], [-1.65, 2.96, 42.1], [0.08, 2.05, 40.36], [-2.42, 1.32, 40.02], [-1.31, 3.09, 38.34], [1.17, 2.36, 38.01], [-2.11, 1.42, 36.29], [-0.24, 3.37, 35.94], [1.54, 2.5, 34.29], [-0.95, 1.76, 34.03], [-4.0, 8.03, 44.36], [-1.56, 7.26, 44.07], [-4.11, 3.71, 42.41], [-2.89, 8.34, 42.1], [-1.16, 7.42, 40.36], [-3.66, 6.69, 40.02], [-6.27, 3.1, 38.33], [-3.82, 2.35, 38.01], [-3.33, 6.79, 36.28], [-5.24, 3.36, 35.9], [-3.42, 2.5, 34.3], [-2.19, 7.08, 33.94], [1.59, 5.34, 44.36], [-7.15, 9.95, 44.07], [-9.7, 6.4, 42.41], [2.69, 5.65, 42.1], [-6.75, 10.11, 40.36], [1.92, 4.0, 40.02], [-0.68, 0.4, 38.34], [-9.38, 5.05, 38.0], [2.24, 4.12, 36.28], [0.39, 0.7, 35.95], [-9.01, 5.19, 34.29], [-7.8, 9.85, 34.06]], "largest_force_eV_per_A": 0.029}, "notes_on_the_results": {"warnings": ["The Fermi level has reached r²SCAN's own conduction band, whose carriers hold it back, so the barriers are less sure. The edges are read just behind the relaxed atoms."]}, "run_times": ["structure search with the learned potential PET-MAD and D3 (168 atoms): 295 s on 16 vCPUs (AMD EPYC).", "r²SCAN+rVV10 potentials and edges of a bulk crystal in our DFT code (8 atoms): 6 s on 16 vCPUs (AMD EPYC).", "HSE06 band edges of a bulk crystal in our DFT code (8 atoms): 15 s on 16 vCPUs (AMD EPYC).", "r²SCAN+rVV10 relaxation of a slab in our DFT code, 3 runs (72 to 168 atoms): 144 to 1,229 s each on 16 vCPUs (AMD EPYC).", "r²SCAN+rVV10 single point of a slab in our DFT code (168 atoms): 1,023 s on 60 vCPUs (Intel Xeon).", "r²SCAN+rVV10 single point of a slab in our DFT code, 2 runs (72 to 96 atoms): 132 to 528 s each on 16 vCPUs (AMD EPYC, Intel Xeon)."]}